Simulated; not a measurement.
{"material": "Im-3m Nb(110) on Ia-3d Y₃Al₅O₁₂(110)", "family": "metals on semiconductors and insulators", "design": {"substrate": "Y3Al5O12", "film": "Nb", "fit": 1}, "method": "One abrupt interface between two stoichiometric slabs in vacuum, at 0 K, with the film strained to the substrate. Indices are on the axes of each space group's standard setting. Each crystal was relaxed beforehand in r²SCAN+rVV10 in VASP. The learned potential PET-MAD ranked its faces and endings, and with D3 chose the arrangement, and but for magnetic metals and some other magnets set the film's thinning and inner displacements and each slab's far face, which DFT holds as they are. r²SCAN+rVV10 in our DFT code (PAW, 480 eV, dipole correction) relaxed up to 6 Å on each side of the interface, and the same atoms of each slab alone, for up to three pairs of endings. The values are those of the pair with the highest work of separation less the cost of its two cuts, which is the potential's less what the bare slabs gain in DFT. That pair's bare substrate is then looked up in a table, made once beforehand, of the slabs that this library's calculations relaxed for the same cut of that face. The lowest in the same cell and on the same k-mesh is taken, unless one on another mesh, or in a smaller cell that tiles this one, is clearly lower. Any with more paired anions is passed over. The table's slab is run as it stands, in this cell and on this k-mesh, and here it's 0.26 J/m² lower than the search's own. So the work of separation, the substrate's bare levels and the dipole are that slab's. The bare film is the search's own, and may not be its lowest. The field that carries the joined cell's band edges to the interface is still fitted with the search's own slab. Band edges are those of the unstrained bulk crystals in HSE06, plus any spin–orbit shift, lined up by the atoms' potentials in each slab's middle, and followed to the interface along any field there. The spin–orbit shifts of Y₃Al₅O₁₂ are from r²SCAN in VASP.", "check_against_measurements": {"summary": "The barriers were compared with published measurements on 249 pairs, whatever face was measured and with a pair's two barriers related by its measured gap, and were 0.45 eV off for electrons and 0.53 for holes (root mean square), with the largest misses on wide gaps. Their differences between two substrates under one metal beat predicting none, though for electrons only narrowly without the gaps of over 5 eV, but those between two metals on one substrate didn't: they were 0.44 eV off against 0.38, though 70% of those measured at 0.2 eV or more had the right sign. The works were compared with those of 62 pairs, mostly from liquid drops on ceramics or glass and then raised by 28% (the median by which the solid metals' calculated surface energies exceed their liquids' measured surface tensions), and were 0.76 J/m² too high on average, most of all on nitrides, SiC and diamond, and their differences were worse than predicting none (1.04 against 0.54 J/m²). The dipole is unchecked. Where two metals' barriers were calculated to differ by 0.65 eV or more, the measured difference was typically a third of that, so a ranking of metals is the calculation's, and may not hold in real contacts. The 25 electron barriers that were calculated at 0.6 eV or less, with 1.5 eV or more for holes, were 0.5 eV too low on average. About a fifth of the library was added after this comparison: most of its magnets, ordered alloys and semimetals, every crystal of over 24 atoms, and those with Pr, Nd or a noble gas. Eleven electron barriers with those metals, seven of them Cr's, were then 0.77 eV off, or 0.43 without Cr on BN, which was 2.2 eV too low. Three more were stopped unfinished.", "properties": {"electron barrier": {"bar": "missed, with an error in a change of substrate of 0.63 eV, against a bar of 0.40 and 1.31 for predicting no change", "least_change_taken_as_resolved": "0.65 eV"}, "hole barrier": {"bar": "missed, with an error in a change of substrate of 0.80 eV, against a bar of 0.40 and 1.71 for predicting no change", "least_change_taken_as_resolved": "0.8 eV"}}, "failed": {"a barrier's change between two metals on one substrate": "an error of 0.44 eV, against a bar of 0.40 and 0.38 for predicting no change", "work of separation": "an error in a change of 1.04 J/m², against a bar of 0.45 and 0.54 for predicting no change"}}, "known_limit": "Against measurements of liquid metals on crystals with a gap, this method's works of separation did worse than predicting no change. They are those of ideal, clean faces, and can be many times the measured ones, above all on diamond, SiC and nitrides.", "warnings": ["Only those faces of Y₃Al₅O₁₂ that have small cells were tried, so it may have one of lower energy.", "Nothing tests how far the two crystals would react in time, or whether this interface could be grown. Other faces, endings or oxygen contents can give very different values."], "caution": "Some of these results are doubtful; see the notes after them.", "substrate": {"formula": "Y3Al5O12", "space_group": "Ia-3d", "lattice_lengths_A": [11.98, 11.98, 11.98], "face": "(110)", "cells_in_the_ending": 1, "outer_planes_before_relaxing": "O, YAl at 0.4 Å, O₃ at 1.0 Å, Y₂Al₂O₄ at 1.6 Å (the cut goes through a plane of O₄, and leaves it partly filled, with O)", "on_the_relaxed_bare_face": "each element's outermost atom lies at a depth of 0.0 Å for O, 0.6 Å for Y and 0.7 Å for Al", "hse06_gap_eV": 6.25, "r2scan_rvv10_gap_without_spin_orbit_coupling_eV": 5.06, "spin_orbit_coupling_included": true, "bare_ionisation_energy_eV": 7.45, "bare_electron_affinity_eV": 1.2}, "film": {"formula": "Nb", "space_group": "Im-3m", "lattice_lengths_A": [3.294, 3.294, 3.294], "face": "(110)", "cells_in_the_ending": 1, "outer_planes_before_relaxing": "Nb, Nb at 2.3 Å", "note": "The lattice lengths are the unstrained crystal's, and the bare levels the strained film's.", "bare_work_function_eV": 4.52}, "fit": "12 cells of Nb(110) on 1 of Y₃Al₅O₁₂(110), with [2-21] along [1-1-1], in 101.5 Å² and 260 atoms; the film is strained by +5.0% and +5.0% in the plane and −6.7% along its normal", "values": {"electron_barrier_eV": 1.78, "hole_barrier_eV": 4.47, "work_of_separation_J_per_m2": 1.98, "shortest_distance_across_A": 1.98, "interface_dipole_eV": 1.54}, "standard_errors": {}, "definitions": {"electron_barrier_eV": "The substrate's conduction edge less the Fermi level.", "hole_barrier_eV": "The Fermi level less the substrate's valence edge.", "work_of_separation_J_per_m2": "The energy to part the interface into two relaxed slabs, with the film still strained.", "shortest_distance_across_A": "The shortest distance between an atom of the substrate and one of the film.", "interface_dipole_eV": "How far joining raises the film's levels against the substrate's, from where a common vacuum level puts them."}, "search": ["the learned potential PET-MAD, with D3's dispersion, relaxed 32 placings, and has a work of separation of 2.31 J/m² for this one, against its own bare slabs", "Y₃Al₅O₁₂ ends, before relaxing and in one cell of its face, in O, YAl at 0.4 Å, O₃ at 1.0 Å, Y₂Al₂O₄ at 1.6 Å (the cut goes through a plane of O₄, and leaves it partly filled, with O)"], "other_endings": [], "bonding": "shortest distance across 1.98 Å (Nb–O, the film's atom first); contacts within 1.17 times their covalent radii and 0.7 Å of both atoms' shortest: Nb–O 7.9 per nm² at 1.98–2.49 Å, Nb–Al 7.9 per nm² at 2.71–3.15 Å, Nb–Y 3.9 per nm² at 3.03–3.63 Å", "structure": {"cell_A": [[10.375, 0.0, 0.0], [-3.458, 9.782, 0.0], [0.0, 0.0, 44.8]], "symbols": "O Y Al O O O Y Y Al Al O O O O O O O O Al Al Al Al O O O O O O O O Y Y Al Al O O O O Y Y Al Al O O O O Y Y Al Al O O O O O O O O Al Al Al Al O O O O O O O O Y Y Al Al O O O O Y Y Al Al O O O O Y Y Al Al O O O O O O O O Al Al Al Al O O O O O O O O Y Y Al Al O O O O Y Y Al Al O O O O Y Y Al Al O O O O O O O O Al Al Al Al O O O O O O O O Y Y Al Al O O O O Y Y Al Al O O O O Y Y Al Al O O O O O O O O Al Al Al Al O O O O O O O O Y Y Al Al O O O Y Al O Nb Nb Nb Nb Nb Nb Nb Nb Nb Nb Nb Nb Nb Nb Nb Nb Nb Nb Nb Nb Nb Nb Nb Nb Nb Nb Nb Nb Nb Nb Nb Nb Nb Nb Nb Nb Nb Nb Nb Nb Nb Nb Nb Nb Nb Nb Nb Nb Nb Nb Nb Nb Nb Nb Nb Nb Nb Nb Nb Nb", "substrate_atoms": 200, "positions_from_the_learned_potential_A": [[2.89, 2.3, 6.69], [6.27, 4.74, 7.04], [4.39, 2.21, 7.46], [6.03, 1.92, 6.79], [2.37, 5.06, 7.47], [-0.4, 4.88, 7.4], [1.13, 3.18, 7.56], [0.95, 6.58, 7.88], [4.17, 7.96, 8.09], [7.53, 1.71, 7.78], [9.15, 1.07, 7.68], [2.61, 8.51, 7.8], [7.46, 6.0, 8.14], [4.8, 3.78, 8.22], [4.73, 6.34, 8.03], [7.62, 3.45, 8.23], [0.26, 8.62, 8.76], [1.24, 1.22, 8.77], [10.16, 0.24, 8.98], [-1.57, 4.86, 8.82], [3.47, 4.93, 8.9], [1.76, 9.61, 9.02], [6.73, 1.01, 9.24], [5.3, 8.72, 9.15], [2.34, 3.56, 9.58], [-0.52, 6.25, 9.65], [-0.54, 3.62, 9.78], [2.37, 6.26, 9.75], [-2.57, 8.49, 9.84], [4.19, 1.4, 9.25], [6.21, 6.73, 9.88], [6.19, 3.14, 10.04], [2.49, 1.82, 9.81], [-0.86, 7.96, 9.91], [4.67, 4.9, 10.46], [7.5, 4.93, 10.48], [2.14, 9.02, 10.71], [9.82, 0.8, 10.69], [0.88, 4.87, 10.99], [7.76, 0.02, 11.13], [2.6, 7.35, 11.1], [9.49, 2.49, 11.05], [4.29, 7.56, 11.51], [7.8, 2.3, 11.52], [-0.49, 8.42, 11.63], [2.28, 1.38, 11.53], [4.28, 0.58, 12.13], [-2.61, 9.16, 12.06], [7.79, 5.51, 12.11], [4.31, 4.3, 12.07], [5.27, 2.79, 12.1], [6.8, 6.98, 12.13], [0.14, 3.12, 12.33], [1.59, 6.66, 12.33], [-0.89, 5.78, 12.47], [2.62, 4.0, 12.47], [5.65, 9.19, 13.0], [6.45, 0.59, 13.0], [6.92, 2.45, 13.16], [1.73, 2.45, 13.16], [5.19, 7.34, 13.16], [-0.0, 7.34, 13.16], [4.72, 5.48, 13.33], [7.38, 4.3, 13.33], [0.89, 8.89, 13.85], [0.84, 0.89, 13.85], [3.32, 1.77, 14.0], [-1.59, 8.01, 14.0], [8.51, 2.06, 14.16], [3.6, 7.72, 14.16], [-0.86, 4.28, 14.22], [2.59, 5.5, 14.22], [2.59, 9.17, 14.22], [9.51, 0.61, 14.22], [0.47, 6.26, 14.68], [1.26, 3.52, 14.68], [6.08, 7.16, 14.85], [6.02, 2.62, 14.85], [2.59, -0.0, 15.28], [6.05, 4.89, 15.28], [7.78, 7.34, 15.28], [4.32, 2.45, 15.28], [8.18, 5.67, 15.71], [3.92, 4.11, 15.71], [9.21, 0.08, 15.88], [2.9, 9.7, 15.88], [4.32, 7.95, 16.34], [7.78, 1.83, 16.34], [0.86, 3.06, 16.34], [0.86, 6.72, 16.34], [2.57, 6.26, 16.4], [-0.84, 3.52, 16.4], [4.02, 1.28, 16.57], [-2.29, 8.51, 16.57], [1.17, 1.36, 16.71], [0.56, 8.42, 16.71], [7.05, 3.83, 17.23], [5.05, 5.95, 17.23], [3.46, 4.89, 17.4], [5.19, -0.0, 17.4], [0.0, 0.0, 17.4], [-1.73, 4.89, 17.4], [-0.14, 5.95, 17.57], [1.87, 3.83, 17.57], [5.75, 8.42, 18.09], [6.35, 1.36, 18.09], [2.9, 8.51, 18.23], [9.21, 1.28, 18.23], [4.35, 3.52, 18.4], [7.75, 6.26, 18.4], [2.59, 1.83, 18.46], [-0.86, 7.95, 18.46], [6.05, 6.72, 18.46], [6.05, 3.06, 18.46], [-2.29, 9.7, 18.92], [4.02, 0.08, 18.92], [-1.26, 4.11, 19.09], [2.99, 5.67, 19.09], [4.32, 9.78, 19.52], [0.86, 4.89, 19.52], [-0.86, 2.45, 19.52], [2.59, 7.34, 19.52], [0.84, 2.62, 19.95], [0.89, 7.16, 19.95], [6.45, 3.52, 20.11], [5.65, 6.26, 20.11], [7.78, 5.5, 20.58], [4.32, 4.28, 20.58], [4.32, 0.61, 20.58], [-2.59, 9.17, 20.58], [-1.59, 7.72, 20.63], [3.32, 2.06, 20.63], [3.6, 8.01, 20.8], [8.51, 1.77, 20.8], [6.02, 0.89, 20.95], [6.08, 8.89, 20.95], [2.2, 4.3, 21.47], [-0.47, 5.48, 21.47], [-0.0, 7.34, 21.63], [5.19, 7.34, 21.63], [1.73, 2.45, 21.63], [6.92, 2.45, 21.63], [1.26, 0.59, 21.8], [0.47, 9.19, 21.8], [7.83, 4.0, 22.36], [4.29, 5.78, 22.34], [6.78, 6.65, 22.49], [5.32, 3.14, 22.46], [1.61, 6.97, 22.72], [0.14, 2.81, 22.66], [2.59, 9.15, 22.66], [9.5, 0.62, 22.69], [-0.83, 4.27, 22.67], [2.58, 5.49, 22.72], [7.38, 1.41, 23.14], [4.68, 8.4, 23.14], [2.61, 2.27, 23.31], [-0.88, 7.52, 23.33], [6.05, 4.88, 23.73], [-0.9, 9.76, 23.68], [4.3, 2.47, 23.71], [-2.56, 7.31, 23.76], [4.67, 0.78, 24.07], [-2.99, 8.97, 24.15], [2.33, 4.96, 24.41], [-0.46, 4.89, 24.28], [0.96, 3.06, 24.86], [0.97, 6.7, 25.03], [4.29, 7.87, 24.76], [7.8, 1.92, 24.77], [9.45, 1.33, 24.87], [2.63, 8.43, 24.98], [7.53, 6.11, 25.05], [4.65, 3.59, 25.03], [4.64, 6.2, 25.15], [7.48, 3.6, 25.28], [0.17, 8.74, 25.75], [1.63, 0.99, 25.72], [-3.36, 9.7, 25.84], [-1.54, 4.92, 25.72], [3.44, 4.83, 25.96], [5.06, 0.11, 25.69], [6.66, 1.07, 25.85], [5.37, 8.63, 25.91], [2.45, 3.37, 26.59], [-0.61, 6.29, 26.65], [-0.51, 3.64, 26.47], [2.39, 6.05, 26.94], [-2.6, 8.28, 26.83], [4.37, 1.32, 26.93], [6.11, 6.68, 26.82], [5.91, 3.0, 26.89], [2.62, 1.68, 27.07], [-0.88, 8.03, 27.04], [4.75, 4.88, 27.44], [7.39, 5.35, 28.19], [9.88, 0.74, 27.43], [7.82, 0.04, 27.42], [-0.71, 2.48, 27.71], [7.86, 2.39, 27.97], [7.12, 1.54, 38.11], [4.24, 9.7, 36.03], [7.12, 1.55, 33.81], [4.29, 9.65, 31.72], [7.08, 1.67, 29.83], [10.01, 0.73, 38.11], [7.12, 8.89, 36.03], [10.0, 0.74, 33.81], [7.19, 8.82, 31.69], [-0.05, 0.6, 29.59], [-0.95, 9.69, 38.11], [-0.37, 8.07, 36.03], [-0.95, 9.7, 33.81], [-0.36, 8.0, 31.59], [-0.86, 9.59, 29.49], [1.94, 8.88, 38.11], [2.51, 7.25, 36.03], [1.93, 8.89, 33.81], [2.45, 7.2, 31.56], [1.89, 8.75, 29.55], [4.82, 8.06, 38.11], [5.39, 6.44, 36.03], [4.81, 8.07, 33.81], [5.36, 6.4, 31.61], [4.77, 7.97, 29.74], [7.7, 7.25, 38.11], [8.27, 5.62, 36.03], [7.69, 7.26, 33.81], [8.31, 5.66, 31.6], [7.77, 7.25, 29.44], [0.21, 6.43, 38.11], [0.78, 4.81, 36.03], [0.2, 6.44, 33.81], [0.79, 4.81, 31.45], [0.23, 6.39, 29.07], [3.09, 5.62, 38.11], [3.66, 3.99, 36.03], [3.08, 5.63, 33.81], [3.6, 3.99, 31.54], [3.07, 5.75, 28.87], [5.97, 4.8, 38.11], [6.54, 3.18, 36.03], [5.96, 4.81, 33.81], [6.51, 3.28, 31.7], [5.74, 4.81, 29.49], [8.85, 3.99, 38.11], [9.42, 2.36, 36.03], [8.85, 4.0, 33.81], [9.48, 2.4, 31.59], [8.74, 4.27, 29.42], [1.36, 3.17, 38.11], [1.93, 1.55, 36.03], [1.35, 3.18, 33.81], [1.96, 1.56, 31.63], [1.56, 3.22, 29.38], [4.24, 2.36, 38.11], [4.81, 0.73, 36.03], [4.24, 2.37, 33.81], [4.81, 0.68, 31.67], [4.29, 2.11, 29.53]], "relaxed_positions_A": [[2.89, 2.3, 6.69], [6.27, 4.74, 7.04], [4.39, 2.21, 7.46], [6.03, 1.92, 6.79], [2.37, 5.06, 7.47], [-0.4, 4.88, 7.4], [1.13, 3.18, 7.56], [0.95, 6.58, 7.88], [4.17, 7.96, 8.09], [7.53, 1.71, 7.78], [9.15, 1.07, 7.68], [2.61, 8.51, 7.8], [7.46, 6.0, 8.14], [4.8, 3.78, 8.22], [4.73, 6.34, 8.03], [7.62, 3.45, 8.23], [0.26, 8.62, 8.76], [1.24, 1.22, 8.77], [10.16, 0.24, 8.98], [-1.57, 4.86, 8.82], [3.47, 4.93, 8.9], [1.76, 9.61, 9.02], [6.73, 1.01, 9.24], [5.3, 8.72, 9.15], [2.34, 3.56, 9.58], [-0.52, 6.25, 9.65], [-0.54, 3.62, 9.78], [2.37, 6.26, 9.75], [-2.57, 8.49, 9.84], [4.19, 1.4, 9.25], [6.21, 6.73, 9.88], [6.19, 3.14, 10.04], [2.49, 1.82, 9.81], [-0.86, 7.96, 9.91], [4.67, 4.9, 10.46], [7.5, 4.93, 10.48], [2.14, 9.02, 10.71], [9.82, 0.8, 10.69], [0.88, 4.87, 10.99], [7.76, 0.02, 11.13], [2.6, 7.35, 11.1], [9.49, 2.49, 11.05], [4.29, 7.56, 11.51], [7.8, 2.3, 11.52], [-0.49, 8.42, 11.63], [2.28, 1.38, 11.53], [4.28, 0.58, 12.13], [-2.61, 9.16, 12.06], [7.79, 5.51, 12.11], [4.31, 4.3, 12.07], [5.27, 2.79, 12.1], [6.8, 6.98, 12.13], [0.14, 3.12, 12.33], [1.59, 6.66, 12.33], [-0.89, 5.78, 12.47], [2.62, 4.0, 12.47], [5.65, 9.19, 13.0], [6.45, 0.59, 13.0], [6.92, 2.45, 13.16], [1.73, 2.45, 13.16], [5.19, 7.34, 13.16], [0.0, 7.34, 13.16], [4.72, 5.48, 13.33], [7.38, 4.3, 13.33], [0.89, 8.89, 13.85], [0.84, 0.89, 13.85], [3.32, 1.77, 14.0], [-1.59, 8.01, 14.0], [8.51, 2.06, 14.16], [3.6, 7.72, 14.16], [-0.86, 4.28, 14.22], [2.59, 5.5, 14.22], [2.59, 9.17, 14.22], [9.51, 0.61, 14.22], [0.47, 6.26, 14.68], [1.26, 3.52, 14.68], [6.08, 7.16, 14.85], [6.02, 2.62, 14.85], [2.59, 0.0, 15.28], [6.05, 4.89, 15.28], [7.78, 7.34, 15.28], [4.32, 2.45, 15.28], [8.18, 5.67, 15.71], [3.92, 4.11, 15.71], [9.21, 0.08, 15.88], [2.9, 9.7, 15.88], [4.32, 7.95, 16.34], [7.78, 1.83, 16.34], [0.86, 3.06, 16.34], [0.86, 6.72, 16.34], [2.57, 6.26, 16.4], [-0.84, 3.52, 16.4], [4.02, 1.28, 16.57], [-2.29, 8.51, 16.57], [1.17, 1.36, 16.71], [0.56, 8.42, 16.71], [7.05, 3.83, 17.23], [5.05, 5.95, 17.23], [3.46, 4.89, 17.4], [5.19, 0.0, 17.4], [0.0, 0.0, 17.4], [-1.73, 4.89, 17.4], [-0.14, 5.95, 17.57], [1.87, 3.83, 17.57], [5.75, 8.42, 18.09], [6.35, 1.36, 18.09], [2.9, 8.51, 18.23], [9.21, 1.28, 18.23], [4.35, 3.52, 18.4], [7.75, 6.26, 18.4], [2.59, 1.83, 18.46], [-0.86, 7.95, 18.46], [6.05, 6.72, 18.46], [6.05, 3.06, 18.46], [-2.29, 9.7, 18.92], [4.02, 0.08, 18.92], [-1.26, 4.11, 19.09], [2.99, 5.67, 19.09], [4.32, 9.78, 19.52], [0.86, 4.89, 19.52], [-0.86, 2.45, 19.52], [2.59, 7.34, 19.52], [0.84, 2.62, 19.95], [0.89, 7.16, 19.95], [6.45, 3.52, 20.11], [5.65, 6.26, 20.11], [7.78, 5.5, 20.58], [4.32, 4.28, 20.58], [4.32, 0.61, 20.58], [-2.59, 9.17, 20.58], [-1.59, 7.72, 20.63], [3.32, 2.06, 20.63], [3.6, 8.01, 20.8], [8.51, 1.77, 20.8], [6.02, 0.89, 20.95], [6.08, 8.89, 20.95], [2.2, 4.3, 21.47], [-0.47, 5.48, 21.47], [0.0, 7.34, 21.63], [5.19, 7.34, 21.63], [1.73, 2.45, 21.63], [6.92, 2.45, 21.63], [1.26, 0.59, 21.8], [0.47, 9.19, 21.8], [7.84, 4.0, 22.35], [4.29, 5.78, 22.32], [6.78, 6.65, 22.48], [5.33, 3.13, 22.44], [1.6, 6.97, 22.71], [0.15, 2.8, 22.65], [2.58, 9.14, 22.68], [9.51, 0.62, 22.7], [-0.82, 4.27, 22.68], [2.58, 5.5, 22.73], [7.38, 1.41, 23.15], [4.68, 8.4, 23.14], [2.62, 2.26, 23.3], [-0.89, 7.53, 23.31], [6.06, 4.87, 23.75], [-0.9, 9.76, 23.71], [4.31, 2.45, 23.7], [-2.57, 7.31, 23.75], [4.69, 0.77, 24.06], [-3.01, 8.98, 24.13], [2.36, 4.96, 24.42], [-0.42, 4.89, 24.26], [1.01, 3.07, 24.88], [0.98, 6.69, 25.08], [4.3, 7.87, 24.77], [7.81, 1.91, 24.78], [9.46, 1.32, 24.87], [2.63, 8.42, 24.98], [7.55, 6.09, 25.03], [4.67, 3.57, 25.01], [4.68, 6.2, 25.14], [7.5, 3.59, 25.29], [0.18, 8.72, 25.77], [1.63, 1.01, 25.72], [-3.38, 9.73, 25.84], [-1.5, 4.9, 25.7], [3.52, 4.81, 25.97], [5.06, 0.09, 25.68], [6.69, 1.04, 25.86], [5.35, 8.64, 25.95], [2.5, 3.37, 26.6], [-0.66, 6.29, 26.64], [-0.49, 3.62, 26.45], [2.47, 6.07, 26.88], [-2.59, 8.32, 26.73], [4.37, 1.31, 26.86], [6.19, 6.71, 26.8], [5.91, 2.95, 26.91], [2.63, 1.67, 27.09], [-0.9, 8.03, 27.08], [4.88, 4.84, 27.35], [7.26, 5.42, 28.41], [9.85, 0.8, 27.46], [7.8, 0.03, 27.48], [-0.68, 2.57, 27.79], [7.87, 2.47, 28.03], [7.05, 1.58, 38.23], [4.16, 9.74, 36.15], [7.04, 1.59, 33.93], [4.19, 9.7, 31.87], [7.13, 1.7, 29.88], [9.93, 0.76, 38.23], [7.04, 8.92, 36.15], [9.92, 0.77, 33.93], [7.11, 8.88, 31.83], [-0.09, 0.52, 29.58], [-1.02, 9.73, 38.23], [-0.45, 8.11, 36.15], [-1.03, 9.74, 33.93], [-0.44, 8.02, 31.78], [-0.97, 9.59, 29.63], [1.86, 8.91, 38.23], [2.43, 7.29, 36.15], [1.85, 8.92, 33.93], [2.38, 7.22, 31.74], [1.83, 8.83, 29.72], [4.74, 8.1, 38.23], [5.31, 6.48, 36.15], [4.73, 8.11, 33.93], [5.29, 6.44, 31.82], [4.71, 7.98, 29.87], [7.62, 7.28, 38.23], [8.19, 5.66, 36.15], [7.62, 7.29, 33.93], [8.19, 5.68, 31.77], [7.61, 7.25, 29.62], [0.13, 6.47, 38.23], [0.7, 4.84, 36.15], [0.12, 6.48, 33.93], [0.69, 4.82, 31.62], [0.06, 6.48, 29.38], [3.01, 5.65, 38.23], [3.58, 4.03, 36.15], [3.01, 5.66, 33.93], [3.56, 4.0, 31.59], [2.73, 6.06, 28.84], [5.89, 4.84, 38.23], [6.46, 3.21, 36.15], [5.89, 4.85, 33.93], [6.43, 3.29, 31.77], [5.42, 4.92, 29.46], [8.77, 4.02, 38.23], [9.35, 2.4, 36.15], [8.77, 4.03, 33.93], [9.42, 2.41, 31.68], [8.57, 4.29, 29.57], [1.28, 3.21, 38.23], [1.85, 1.58, 36.15], [1.28, 3.22, 33.93], [1.89, 1.63, 31.73], [1.58, 3.3, 29.52], [4.16, 2.39, 38.23], [4.74, 0.77, 36.15], [4.16, 2.4, 33.93], [4.73, 0.75, 31.81], [4.28, 1.98, 29.59]], "largest_force_eV_per_A": 0.077}, "notes_on_the_results": {"warnings": ["Y₃Al₅O₁₂'s bare levels, and so the dipole, are those of its partly filled plane, and may be far from a real surface's. So may the line-up, where the crystals hardly bond.", "The crystals have begun to react or mix, and the values include that. These atoms have lost at least half of their shortest bonds to their own crystal, and are bonded to the other: 1 O of Y₃Al₅O₁₂ (from Al to Nb).", "Alone, the slab of Y₃Al₅O₁₂ has rearranged, moving an atom of O by 2.8 Å. Its bare levels are that slab's, and the work is measured against it.", "The method joins the film to the table's slab again only where under 0.5 J/m² of work is left, so this joined cell is the search's own, and may not be the lowest. A lower one would have a higher work, and could have another line-up and dipole.", "The comparison with measurements had each search's own bare slabs and joined cell, so it doesn't test a work that is found this way."]}, "run_times": ["structure search with the learned potential PET-MAD and D3 (260 atoms): 670 s on 16 vCPUs (Intel Xeon).", "r²SCAN+rVV10 potentials and edges of a bulk crystal in our DFT code (80 atoms): 13 s on 16 vCPUs (AMD EPYC).", "HSE06 band edges of a bulk crystal in our DFT code (80 atoms): 28 s on 60 vCPUs (AMD EPYC).", "r²SCAN+rVV10 relaxation of a slab in our DFT code, 3 runs (60 to 260 atoms): 24 to 882 s each on 16 vCPUs (AMD EPYC, Intel Xeon).", "r²SCAN+rVV10 single point of a slab in our DFT code (260 atoms): 587 s on 60 vCPUs (Intel Xeon).", "r²SCAN+rVV10 single point of a slab in our DFT code, 2 runs (60 to 200 atoms): 34 to 307 s each on 16 vCPUs (Intel Xeon).", "r²SCAN+rVV10 single point of the table's slab in our DFT code (200 atoms): 424 s on 16 vCPUs (Intel Xeon).", "HSE06 band edges of Y₃Al₅O₁₂, at listed points and over the zone, in our DFT code (80 atoms): 61 s on 16 vCPUs (AMD EPYC)."]}